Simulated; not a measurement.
{"material": "Pnma HfSi(110) on F-43m HoNiSb(110)", "family": "metals on semiconductors and insulators", "design": {"substrate": "HoNiSb", "film": "HfSi", "fit": 1}, "method": "One abrupt interface between two stoichiometric slabs in vacuum, at 0 K, with the film strained to the substrate. Indices are on the axes of each space group's standard setting. Each crystal was relaxed beforehand in r²SCAN+rVV10 in VASP. The learned potential PET-MAD ranked its faces and endings, and with D3 chose the arrangement, and but for magnetic metals and some other magnets set the film's thinning and inner displacements and each slab's far face, which DFT holds as they are. r²SCAN+rVV10 in our DFT code (PAW, 480 eV, dipole correction) relaxed up to 6 Å on each side of the interface, and the same atoms of each slab alone, for up to three pairs of endings. The values are those of the pair with the highest work of separation less the cost of its two cuts, which is the potential's less what the bare slabs gain in DFT. Band edges are those of the unstrained bulk crystals in HSE06, plus any spin–orbit shift from r²SCAN in VASP, lined up by the atoms' potentials in each slab's middle, and followed to the interface along any field there.", "check_against_measurements": {"summary": "The barriers were compared with published measurements on 249 pairs, whatever face was measured and with a pair's two barriers related by its measured gap, and were 0.45 eV off for electrons and 0.53 for holes (root mean square), with the largest misses on wide gaps. Their differences between two substrates under one metal beat predicting none, though for electrons only narrowly without the gaps of over 5 eV, but those between two metals on one substrate didn't: they were 0.44 eV off against 0.38, though 70% of those measured at 0.2 eV or more had the right sign. The works were compared with those of 62 pairs, mostly from liquid drops on ceramics or glass and then raised by 28% (the median by which the solid metals' calculated surface energies exceed their liquids' measured surface tensions), and were 0.76 J/m² too high on average, most of all on nitrides, SiC and diamond, and their differences were worse than predicting none (1.04 against 0.54 J/m²). The dipole is unchecked. Where two metals' barriers were calculated to differ by 0.65 eV or more, the measured difference was typically a third of that, so a ranking of metals is the calculation's, and may not hold in real contacts. The 25 electron barriers that were calculated at 0.6 eV or less, with 1.5 eV or more for holes, were 0.5 eV too low on average. About a fifth of the library was added after this comparison: most of its magnets, ordered alloys and semimetals, every crystal of over 24 atoms, and those with Pr, Nd or a noble gas. Eleven electron barriers with those metals, seven of them Cr's, were then 0.77 eV off, or 0.43 without Cr on BN, which was 2.2 eV too low. Three more were stopped unfinished.", "properties": {"electron barrier": {"bar": "missed, with an error in a change of substrate of 0.63 eV, against a bar of 0.40 and 1.31 for predicting no change", "least_change_taken_as_resolved": "0.65 eV"}, "hole barrier": {"bar": "missed, with an error in a change of substrate of 0.80 eV, against a bar of 0.40 and 1.71 for predicting no change", "least_change_taken_as_resolved": "0.8 eV"}}, "failed": {"a barrier's change between two metals on one substrate": "an error of 0.44 eV, against a bar of 0.40 and 0.38 for predicting no change", "work of separation": "an error in a change of 1.04 J/m², against a bar of 0.45 and 0.54 for predicting no change"}}, "known_limit": "Against measurements of liquid metals on crystals with a gap, this method's works of separation did worse than predicting no change. They are those of ideal, clean faces, and can be many times the measured ones, above all on diamond, SiC and nitrides. Where our DFT code holds a lanthanide's 4f shell in the core, it uses pslibrary's PAW files with an added f projector. That projector was set by agreement with VASP, so a repeat in VASP isn't wholly independent.", "warnings": ["The 4f electrons of Ho are held in the core, as for a trivalent atom, by pslibrary's PAW files with an added f projector that was set by agreement with VASP.", "Nothing tests how far the two crystals would react in time, or whether this interface could be grown. Other faces, endings or oxygen contents can give very different values."], "caution": "Some of these results are doubtful; see the notes after them.", "substrate": {"formula": "HoNiSb", "space_group": "F-43m", "lattice_lengths_A": [6.273, 6.273, 6.273], "face": "(110)", "cells_in_the_ending": 1, "outer_planes_before_relaxing": "HoNiSb, HoNiSb at 2.2 Å", "on_the_relaxed_bare_face": "each element's outermost atom lies at a depth of 0.0 Å for Sb, 0.1 Å for Ho and 0.3 Å for Ni", "hse06_gap_eV": 0.41, "r2scan_rvv10_gap_without_spin_orbit_coupling_eV": 0.39, "spin_orbit_coupling_included": true, "bare_ionisation_energy_eV": 3.88, "bare_electron_affinity_eV": 3.47}, "film": {"formula": "HfSi", "space_group": "Pnma", "lattice_lengths_A": [6.853, 3.761, 5.218], "face": "(110)", "cells_in_the_ending": 1, "outer_planes_before_relaxing": "Hf, Si₂ at 0.6 Å, Hf at 1.2 Å, Hf at 1.6 Å", "on_the_relaxed_bare_face": "each element's outermost atom lies at a depth of 0.0 Å for Hf and 0.1 Å for Si", "note": "The lattice lengths are the unstrained crystal's, and the bare levels the strained film's.", "bare_work_function_eV": 3.85}, "fit": "2 cells of HfSi(110) on 3 of HoNiSb(110), with [1-10] along [1-1-2], in 83.5 Å² and 146 atoms; the film is strained by +4.1% and −1.7% in the plane and −0.4% along its normal", "values": {"electron_barrier_eV": 0.07, "hole_barrier_eV": 0.34, "work_of_separation_J_per_m2": 2.13, "shortest_distance_across_A": 2.19, "interface_dipole_eV": 0.32}, "standard_errors": {"work_of_separation_J_per_m2": 0.01, "electron_barrier_eV": 0.06, "hole_barrier_eV": 0.06, "interface_dipole_eV": 0.06, "shortest_distance_across_A": 0.05}, "definitions": {"electron_barrier_eV": "The substrate's conduction edge less the Fermi level.", "hole_barrier_eV": "The Fermi level less the substrate's valence edge.", "work_of_separation_J_per_m2": "The energy to part the interface into two relaxed slabs, with the film still strained.", "shortest_distance_across_A": "The shortest distance between an atom of the substrate and one of the film.", "interface_dipole_eV": "How far joining raises the film's levels against the substrate's, from where a common vacuum level puts them.", "standard_errors": "Rough allowances for tied endings, a field in a slab, charge in r²SCAN's bands or a semimetal's gap on the k-mesh. They aren't statistical, and leave out the method's own error."}, "search": ["the learned potential PET-MAD, with D3's dispersion, relaxed 64 placings of 2 pairs of endings, and has a work of separation of 2.33 J/m² for this one", "HoNiSb ends, before relaxing and in one cell of its face, in HoNiSb, HoNiSb at 2.2 Å", "HfSi ends, before relaxing and in one cell of its face, in Hf, Si₂ at 0.6 Å, Hf at 1.2 Å, Hf at 1.6 Å", "the potential has no spin, and was given Y in place of Ho"], "other_endings": ["in the same DFT with HfSi ending in Si, Hf at 0.4 Å, Hf at 0.9 Å, Si₂ at 1.5 Å (the cut goes through a plane of Si₂, and leaves it partly filled, with Si), which ranks 0.03 J/m² behind: electron barrier 0.19 eV, hole barrier 0.22 eV, dipole +0.44 eV and work of separation 2.16 J/m², with a bare work function of 4.10 eV for HfSi and Si–Ni nearest across (its joined cell's furthest atom, of Ni, moved 1.24 Å; less sure, for a rearranged joined cell)", "another pair of endings ties with the first, in this ranking or in the potential's alone, so its values could have come first"], "bonding": "shortest distance across 2.19 Å (Si–Ni, the film's atom first); contacts within 1.17 times their covalent radii and 0.7 Å of both atoms' shortest: Si–Ni 4.8 per nm² at 2.19–2.68 Å, Hf–Ni 2.4 per nm² at 2.65–2.95 Å, Si–Ho 6.0 per nm² at 2.76–2.95 Å, Hf–Sb 7.2 per nm² at 2.80–3.47 Å, Si–Sb 2.4 per nm² at 2.84–2.85 Å, Hf–Ho 3.6 per nm² at 3.20–3.53 Å", "structure": {"cell_A": [[4.436, 6.273, 0.0], [-8.871, 6.273, 0.0], [0.0, 0.0, 46.08]], "symbols": "Ho Ni Sb Ho Ni Sb Ho Ni Sb Ho Ni Sb Ho Ni Sb Ho Ni Sb Ho Ni Sb Ho Ni Sb Ho Ni Sb Ho Ni Sb Ho Ni Sb Ho Ni Sb Ho Ni Sb Ho Ni Sb Ho Ni Sb Ho Ni Sb Ho Ni Sb Ho Ni Sb Ho Ni Sb Ho Ni Sb Ho Ni Sb Ho Ni Sb Ho Ni Sb Ho Ni Sb Ho Ni Sb Ho Ni Sb Ho Ni Sb Ho Ni Sb Ho Ni Sb Ho Ni Sb Hf Si Si Hf Hf Si Si Hf Hf Si Si Hf Hf Si Si Hf Hf Si Si Hf Hf Si Si Hf Hf Si Si Hf Hf Si Si Hf Hf Si Si Hf Hf Si Si Hf Hf Si Si Hf Hf Si Si Hf Hf Si Si Hf Hf Si Si Hf", "substrate_atoms": 90, "positions_from_the_learned_potential_A": [[-2.22, 9.46, 6.86], [-4.44, 7.77, 7.05], [-2.22, 6.34, 6.8], [-4.44, 6.27, 9.12], [-2.22, 10.95, 9.12], [-4.44, 9.42, 9.1], [-2.22, 9.41, 11.36], [-4.44, 7.84, 11.36], [-2.22, 6.27, 11.36], [-4.44, 6.27, 13.57], [-6.65, 4.7, 13.57], [-4.44, 9.41, 13.57], [-2.22, 9.41, 15.79], [-4.44, 7.84, 15.79], [-2.22, 6.27, 15.79], [-4.44, 6.27, 18.01], [-2.22, 10.98, 18.01], [-4.44, 9.41, 18.01], [-2.22, 9.41, 20.23], [-4.44, 7.84, 20.23], [-2.22, 6.27, 20.23], [-4.38, 6.26, 22.41], [-2.22, 10.97, 22.4], [-4.4, 9.41, 22.44], [-2.1, 9.45, 24.67], [-4.36, 7.84, 24.55], [-2.17, 6.27, 24.8], [-4.63, 6.21, 26.72], [-2.88, 9.9, 28.69], [-4.38, 9.36, 26.64], [2.21, 3.19, 6.86], [-0.0, 1.5, 7.05], [-6.65, 6.34, 6.8], [-4.44, 12.54, 9.12], [2.22, 4.68, 9.12], [-0.0, 3.15, 9.1], [-6.65, 9.41, 11.36], [0.0, 1.57, 11.36], [-6.65, 6.27, 11.36], [0.0, 0.0, 13.57], [2.22, 4.7, 13.57], [0.0, 3.14, 13.57], [2.22, 3.14, 15.79], [0.0, 1.57, 15.79], [-6.65, 6.27, 15.79], [0.0, 0.0, 18.01], [2.22, 4.7, 18.01], [0.0, 3.14, 18.01], [2.22, 3.14, 20.23], [0.0, 1.57, 20.23], [-6.65, 6.27, 20.23], [4.37, 6.27, 22.44], [2.17, 4.7, 22.45], [-0.06, 3.14, 22.49], [2.2, 3.12, 24.62], [-0.09, 1.55, 24.65], [-6.66, 6.31, 24.49], [-8.61, 6.1, 26.83], [2.35, 4.54, 27.13], [0.12, 2.9, 26.9], [-2.22, 3.19, 6.86], [-0.0, 7.77, 7.05], [2.22, 6.34, 6.8], [0.0, 6.27, 9.12], [-2.22, 4.68, 9.12], [-4.44, 3.15, 9.1], [-2.22, 3.14, 11.36], [0.0, 7.84, 11.36], [2.22, 6.27, 11.36], [0.0, 6.27, 13.57], [-2.22, 4.7, 13.57], [0.0, 9.41, 13.57], [-2.22, 3.14, 15.79], [0.0, 7.84, 15.79], [2.22, 6.27, 15.79], [0.0, 6.27, 18.01], [-2.22, 4.7, 18.01], [-4.44, 3.14, 18.01], [-2.22, 3.14, 20.23], [0.0, 7.84, 20.23], [2.22, 6.27, 20.23], [0.01, 6.33, 22.58], [-2.19, 4.68, 22.51], [-4.41, 3.17, 22.43], [-2.33, 3.19, 24.88], [0.01, 7.62, 25.39], [2.19, 6.24, 24.88], [1.42, 7.07, 27.9], [-0.18, 5.33, 26.33], [-0.44, 9.48, 27.31], [1.27, 4.22, 39.28], [-1.36, 5.15, 39.21], [2.62, 6.44, 38.97], [0.03, 7.3, 38.33], [-1.63, 2.67, 37.88], [-4.23, 3.63, 37.68], [-0.13, 4.73, 37.16], [-2.82, 5.71, 36.78], [2.23, 5.7, 36.29], [-0.51, 6.7, 35.82], [-0.78, 1.55, 35.59], [-3.4, 2.48, 35.19], [-0.66, 4.07, 34.62], [-3.25, 4.99, 34.24], [0.9, 6.14, 33.95], [-1.83, 7.12, 33.51], [3.22, 7.11, 33.02], [0.5, 8.11, 32.62], [0.19, 2.99, 32.32], [-2.4, 3.89, 31.95], [0.34, 5.52, 31.38], [-2.25, 6.4, 30.94], [1.9, 7.55, 30.69], [-0.81, 8.52, 30.27], [-0.21, 2.2, 29.79], [-2.85, 3.28, 29.39], [1.23, 4.44, 29.09], [-1.41, 5.31, 28.57], [-3.16, 7.36, 39.28], [-5.79, 8.29, 39.21], [-1.81, 9.57, 38.97], [-4.4, 10.44, 38.33], [-6.06, 5.81, 37.88], [0.21, 0.49, 37.68], [-4.57, 7.87, 37.16], [1.62, 2.57, 36.78], [-2.2, 8.84, 36.29], [-4.94, 9.84, 35.82], [-5.22, 4.69, 35.59], [-7.83, 5.61, 35.19], [-5.09, 7.21, 34.62], [1.18, 1.85, 34.24], [-3.53, 9.27, 33.95], [2.6, 3.99, 33.54], [-1.21, 10.25, 33.04], [-3.95, 11.24, 32.6], [-4.23, 6.12, 32.33], [-6.85, 7.01, 31.88], [-4.08, 8.63, 31.38], [2.17, 3.3, 31.02], [-2.52, 10.68, 30.75], [3.63, 5.38, 30.22], [-4.63, 5.39, 29.84], [-7.25, 6.25, 29.25], [-3.17, 7.53, 28.97], [-5.93, 8.51, 28.8]], "relaxed_positions_A": [[-2.22, 9.46, 6.86], [-4.44, 7.77, 7.05], [-2.22, 6.34, 6.8], [-4.44, 6.27, 9.12], [-2.22, 10.95, 9.12], [-4.44, 9.42, 9.1], [-2.22, 9.41, 11.36], [-4.44, 7.84, 11.36], [-2.22, 6.27, 11.36], [-4.44, 6.27, 13.57], [-6.65, 4.7, 13.57], [-4.44, 9.41, 13.57], [-2.22, 9.41, 15.79], [-4.44, 7.84, 15.79], [-2.22, 6.27, 15.79], [-4.44, 6.27, 18.01], [-2.22, 10.98, 18.01], [-4.44, 9.41, 18.01], [-2.22, 9.41, 20.23], [-4.44, 7.84, 20.23], [-2.22, 6.27, 20.23], [-4.39, 6.25, 22.4], [-2.2, 10.96, 22.4], [-4.41, 9.4, 22.41], [-2.15, 9.48, 24.65], [-4.4, 7.85, 24.5], [-2.18, 6.31, 24.74], [-4.61, 6.25, 26.65], [-3.37, 9.93, 28.79], [-4.41, 9.4, 26.54], [2.21, 3.19, 6.86], [-0.0, 1.5, 7.05], [-6.65, 6.34, 6.8], [-4.44, 12.54, 9.12], [2.22, 4.68, 9.12], [-0.0, 3.15, 9.1], [-6.65, 9.41, 11.36], [0.0, 1.57, 11.36], [-6.65, 6.27, 11.36], [0.0, 0.0, 13.57], [2.22, 4.7, 13.57], [0.0, 3.14, 13.57], [2.22, 3.14, 15.79], [0.0, 1.57, 15.79], [-6.65, 6.27, 15.79], [0.0, 0.0, 18.01], [2.22, 4.7, 18.01], [0.0, 3.14, 18.01], [2.22, 3.14, 20.23], [0.0, 1.57, 20.23], [-6.65, 6.27, 20.23], [4.4, 6.26, 22.41], [2.2, 4.71, 22.42], [-0.05, 3.12, 22.44], [2.18, 3.12, 24.57], [-0.05, 1.55, 24.59], [-6.67, 6.32, 24.48], [-8.68, 6.11, 26.79], [2.29, 4.55, 26.99], [0.11, 2.95, 26.83], [-2.22, 3.19, 6.86], [-0.0, 7.77, 7.05], [2.22, 6.34, 6.8], [0.0, 6.27, 9.12], [-2.22, 4.68, 9.12], [-4.44, 3.15, 9.1], [-2.22, 3.14, 11.36], [0.0, 7.84, 11.36], [2.22, 6.27, 11.36], [0.0, 6.27, 13.57], [-2.22, 4.7, 13.57], [0.0, 9.41, 13.57], [-2.22, 3.14, 15.79], [0.0, 7.84, 15.79], [2.22, 6.27, 15.79], [0.0, 6.27, 18.01], [-2.22, 4.7, 18.01], [-4.44, 3.14, 18.01], [-2.22, 3.14, 20.23], [0.0, 7.84, 20.23], [2.22, 6.27, 20.23], [-0.0, 6.27, 22.51], [-2.21, 4.67, 22.48], [-4.4, 3.11, 22.48], [-2.25, 3.24, 24.83], [0.05, 7.73, 24.87], [2.21, 6.25, 24.76], [1.39, 7.07, 27.78], [-0.16, 5.39, 26.12], [-0.16, 9.52, 27.05], [1.22, 4.18, 39.21], [-1.41, 5.11, 39.14], [2.57, 6.4, 38.9], [-0.03, 7.26, 38.26], [-1.68, 2.63, 37.82], [-4.29, 3.58, 37.61], [-0.19, 4.69, 37.09], [-2.87, 5.67, 36.71], [2.18, 5.66, 36.22], [-0.56, 6.66, 35.76], [-0.84, 1.51, 35.53], [-3.45, 2.44, 35.13], [-0.71, 4.03, 34.56], [-3.31, 4.95, 34.17], [0.85, 6.11, 33.87], [-1.87, 7.09, 33.44], [3.15, 7.11, 32.93], [0.46, 8.1, 32.51], [0.14, 2.98, 32.23], [-2.45, 3.9, 31.87], [0.3, 5.52, 31.26], [-2.28, 6.43, 30.84], [1.86, 7.56, 30.56], [-0.82, 8.53, 30.11], [-0.25, 2.23, 29.68], [-2.84, 3.31, 29.29], [1.2, 4.47, 28.98], [-1.48, 5.37, 28.41], [-3.22, 7.32, 39.21], [-5.85, 8.25, 39.14], [-1.87, 9.53, 38.9], [-4.46, 10.4, 38.26], [-6.12, 5.76, 37.82], [0.15, 0.45, 37.61], [-4.63, 7.83, 37.09], [1.56, 2.53, 36.71], [-2.26, 8.8, 36.22], [-5.0, 9.8, 35.76], [-5.28, 4.65, 35.53], [-7.89, 5.57, 35.13], [-5.15, 7.17, 34.56], [1.12, 1.81, 34.17], [-3.57, 9.23, 33.88], [2.57, 3.96, 33.46], [-1.26, 10.24, 32.95], [-3.97, 11.22, 32.52], [-4.27, 6.11, 32.25], [-6.88, 7.01, 31.79], [-4.11, 8.63, 31.32], [2.13, 3.3, 30.93], [-2.49, 10.68, 30.65], [3.59, 5.39, 30.15], [-4.62, 5.43, 29.74], [-7.28, 6.26, 29.16], [-3.2, 7.59, 28.87], [-5.93, 8.53, 28.72]], "largest_force_eV_per_A": 0.042}, "notes_on_the_results": {"warnings": ["The joined cell has rearranged, moving an atom of Ni in HoNiSb by 2.5 Å, and another search could end elsewhere.", "The crystals have begun to react or mix, and the values include that. These atoms have lost at least half of their shortest bonds to their own crystal, and are bonded to the other: 1 Ho of HoNiSb (from Ni to Si), 1 Ni of HoNiSb (from Ho to Si) and 1 Sb of HoNiSb (from Ni to Si)."]}, "run_times": ["structure search with the learned potential PET-MAD and D3 (146 atoms): 531 s on 16 vCPUs (AMD EPYC).", "r²SCAN+rVV10 potentials and edges of a bulk crystal in our DFT code (3 atoms): 6 s on 16 vCPUs (AMD EPYC).", "HSE06 band edges of a bulk crystal in our DFT code (3 atoms): 23 s on 16 vCPUs (AMD EPYC).", "r²SCAN+rVV10 relaxation of a slab in our DFT code, 5 runs (56 to 146 atoms): 74 to 1,065 s each on 16 vCPUs (AMD EPYC).", "r²SCAN+rVV10 single point of a slab in our DFT code, 5 runs (56 to 146 atoms): 84 to 1,099 s each on 16 vCPUs (AMD EPYC, Intel Xeon)."]}